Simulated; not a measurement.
{"series": "Reactions of NbH2Cl3 in the gas: exchange at Nb–Cl", "what_changes": "the other molecule", "about": "These values are gathered from the members' own records, and the series may have further members that aren't given here. A pair of members is compared in the methods that have both. The methods disagree on it if two put it in opposite orders, each by more than any stated margin, and it's otherwise too close to tell if one is within that margin. Signs are counted likewise. A percentage is null where the mean size is within the margin. Agreement between methods doesn't show that they're right.", "quantities": [{"quantity": "the reaction's enthalpy at 298 K, in kJ/mol", "methods_and_checks": ["Single points in def2-TZVPD in PySCF, on ωB97X-D3(BJ) structures (or in a few cases ωB97X-V's) that the learned potential OrbMol-v2 proposed, with harmonic thermal terms. Each is one reaction of free molecules in the gas, which was listed by rule, and the pair may react faster in another way. Against measurements on small molecules, ωB97M-V missed three of our five marks. Its reaction enthalpies are off by 7 kJ/mol on average (8%) in 27 cases with no transition metal, which passed, and by 20 (24%) in 14 with one, which missed. Its 16 rates of abstraction are off threefold on average, which passed. Its 12 other rates are off twentyfold, and their changes between like cases by 106%, which missed. The worst are its only two of transition metals: Ti(NMe2)4 with NH3 is ten million times too slow, for no known reason, and Fe(CO)4 with H2, which changes spin, 20,000 times too fast. Its 20 activation energies are off by 7 kJ/mol (42%), which missed. In that order CCSD(T), which lacks that Ti case, is off by 6%, 16%, elevenfold, eightfold and 21%. Four more cases have no calculated rate. Nearly all the rates are of silanes and germanes, and none is of Mo, W, Ru, Rh or Ir, nor of an exchange between centres, a silylation, an addition to an oxo or a transfer of O."], "members": [{"member": "NbH2Cl3 + AlH3 → NbH3Cl2 + AlH2Cl", "ωB97M-V": -39.9, "PW6B95-D3(BJ)": -31.1, "PBE0-D3(BJ)": -32.0, "r²SCAN-D4": -27.7}, {"member": "NbH2Cl3 + BH3 → NbH3Cl2 + BH2Cl", "note": "Its own record has doubts.", "ωB97M-V": 24.3, "PW6B95-D3(BJ)": 30.6, "PBE0-D3(BJ)": 28.2, "r²SCAN-D4": 36.4}, {"member": "NbH2Cl3 + H2 → NbH3Cl2 + HCl", "ωB97M-V": 110.9, "PW6B95-D3(BJ)": 122.3, "PBE0-D3(BJ)": 117.6, "r²SCAN-D4": 131.4}, {"member": "NbH2Cl3 + SiH4 → NbH3Cl2 + SiH3Cl", "note": "Its own record has doubts.", "ωB97M-V": 36.4, "PW6B95-D3(BJ)": 46.2, "PBE0-D3(BJ)": 44.4, "r²SCAN-D4": 52.4}], "agreement": {"margin": 4.0, "all methods": {"on_each_member's_sign": {"agree": 4, "disagree": 0}, "on_each_pair's_order": {"agree": 6, "disagree": 0}}, "PW6B95-D3(BJ) against ωB97M-V": {"on_each_member's_sign": {"agree": 4, "disagree": 0}, "on_each_pair's_order": {"agree": 6, "disagree": 0}, "mean_difference": 9.07, "mean_absolute_difference_as_percent_of_the_mean_size": 17.2, "mean_absolute_difference_in_changes_between_members_as_percent_of_their_mean_size": 3.5}, "PBE0-D3(BJ) against ωB97M-V": {"on_each_member's_sign": {"agree": 4, "disagree": 0}, "on_each_pair's_order": {"agree": 6, "disagree": 0}, "mean_difference": 6.62, "mean_absolute_difference_as_percent_of_the_mean_size": 12.5, "mean_absolute_difference_in_changes_between_members_as_percent_of_their_mean_size": 2.9}, "r²SCAN-D4 against ωB97M-V": {"on_each_member's_sign": {"agree": 4, "disagree": 0}, "on_each_pair's_order": {"agree": 6, "disagree": 0}, "mean_difference": 15.2, "mean_absolute_difference_as_percent_of_the_mean_size": 28.7, "mean_absolute_difference_in_changes_between_members_as_percent_of_their_mean_size": 6.2}}}, {"quantity": "the enthalpy of the fastest path's highest saddle over the free reactants at 298 K, in kJ/mol", "methods_and_checks": ["Single points in def2-TZVPD in PySCF, on ωB97X-D3(BJ) structures (or in a few cases ωB97X-V's) that the learned potential OrbMol-v2 proposed, with harmonic thermal terms. Each is one reaction of free molecules in the gas, which was listed by rule, and the pair may react faster in another way. Against measurements on small molecules, ωB97M-V missed three of our five marks. Its reaction enthalpies are off by 7 kJ/mol on average (8%) in 27 cases with no transition metal, which passed, and by 20 (24%) in 14 with one, which missed. Its 16 rates of abstraction are off threefold on average, which passed. Its 12 other rates are off twentyfold, and their changes between like cases by 106%, which missed. The worst are its only two of transition metals: Ti(NMe2)4 with NH3 is ten million times too slow, for no known reason, and Fe(CO)4 with H2, which changes spin, 20,000 times too fast. Its 20 activation energies are off by 7 kJ/mol (42%), which missed. In that order CCSD(T), which lacks that Ti case, is off by 6%, 16%, elevenfold, eightfold and 21%. Four more cases have no calculated rate. Nearly all the rates are of silanes and germanes, and none is of Mo, W, Ru, Rh or Ir, nor of an exchange between centres, a silylation, an addition to an oxo or a transfer of O."], "members": [{"member": "NbH2Cl3 + H2 → NbH3Cl2 + HCl", "ωB97M-V": 116.0, "PW6B95-D3(BJ)": 119.6, "PBE0-D3(BJ)": 109.7, "r²SCAN-D4": 115.5}, {"member": "NbH2Cl3 + SiH4 → NbH3Cl2 + SiH3Cl", "note": "Its own record has doubts.", "ωB97M-V": 73.4, "PW6B95-D3(BJ)": 67.7, "PBE0-D3(BJ)": 65.6, "r²SCAN-D4": 72.4}], "agreement": {"margin": 4.0, "all methods": {"on_each_member's_sign": {"agree": 2, "disagree": 0}, "on_each_pair's_order": {"agree": 1, "disagree": 0}}, "PW6B95-D3(BJ) against ωB97M-V": {"on_each_member's_sign": {"agree": 2, "disagree": 0}, "on_each_pair's_order": {"agree": 1, "disagree": 0}, "mean_difference": -1.05, "mean_absolute_difference_as_percent_of_the_mean_size": 4.9, "mean_absolute_difference_in_changes_between_members_as_percent_of_their_mean_size": 21.8}, "PBE0-D3(BJ) against ωB97M-V": {"on_each_member's_sign": {"agree": 2, "disagree": 0}, "on_each_pair's_order": {"agree": 1, "disagree": 0}, "mean_difference": -7.05, "mean_absolute_difference_as_percent_of_the_mean_size": 7.4, "mean_absolute_difference_in_changes_between_members_as_percent_of_their_mean_size": 3.5}, "r²SCAN-D4 against ωB97M-V": {"on_each_member's_sign": {"agree": 2, "disagree": 0}, "on_each_pair's_order": {"agree": 1, "disagree": 0}, "mean_difference": -0.75, "mean_absolute_difference_as_percent_of_the_mean_size": 0.8, "mean_absolute_difference_in_changes_between_members_as_percent_of_their_mean_size": 1.2}}}]}